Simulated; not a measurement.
{"film": "amorphous In–Zn oxide (In:Zn = 1:1)", "defect": "one added F", "series": "Added F atoms in amorphous In–Zn oxide (In:Zn = 1:1), from site to site", "method": "Plane-wave PAW DFT in our DFT code, at the one k-point (¼, ¼, ¼) and at the film's own fixed lattice. r²SCAN found the structures, with the middle of a smooth cutoff at 330 eV in the searches and then at 540 eV. HSE06, DD-PBE0 and HISS are single points at those structures, at 510 eV. DD-PBE0 has 1/ε∞ = 0.248 of exact exchange, by the film's calculated ε∞, and HISS is a double range-separated hybrid. An even number of electrons was relaxed without spin, and then tested for a lower magnetic state in r²SCAN, but not in the hybrids. \"HSE06, relaxed\" is no single point, but has each structure converged again in HSE06. At each charge DFT relaxed starting structures about the site. Where a first round of those gave a form of the wanted sort, with an even number of electrons, a learned potential proposed more. The lowest form of that sort was taken, which needn't be the lowest in the cell. Where hops were searched, it then settled, step by step, into any lower minimum that it reaches with its charge kept, either over less than 0.2 eV or, if that minimum is no hop away, by a way no higher than its lowest hop. The film wasn't annealed about it. Only the ion F⁻ was searched, between the film's atoms or in the place of an O that it pushes out. The first starts lay within about 3.5 Å of the chosen O, and were followed wherever they relaxed to. A hop moves the defect by over 1.5 Å, or changes which anions are bonded to each other. It keeps its charge all the way, and in r²SCAN has a barrier back of at least 0.15 eV. Ways on which the charge leaves for a band weren't aimed at, and don't count. A move of under 2.5 Å counts only if the ion both loses a metal and gains one. Changing places with an O was hardly searched. A hop may only cross the void that it's in, and leaving that can take several times as much, so the lowest doesn't show how mobile it is. A hop's barrier is r²SCAN's highest saddle over the start, with no zero-point energy or correction for images. Where it has several, those within 0.1 eV of that one were tested too, and some lower ones, as where its prefactor is large. Its rate adds the waiting time over any of them that lengthens the wait by a quarter or more in some method. An untested one may still be the slowest. A rate is along that one way, and counts no time in any minimum but the start. A hop's end may fall further. A single hop may be undone, so these aren't the activation energies of diffusion. Climbing-image nudged elastic bands (NEBs) ran towards the likeliest neighbouring minima. A saddle was sought at each hump, and any that converged was relaxed down both sides, until saddles, or NEBs with no hump, joined the two ends, or a few rounds had run. The lowest hops found are given, with each sort of end in turn. Rates are from harmonic transition-state theory with quantum modes and no thermal expansion, times Skodje and Truhlar's tunnelling factor for a parabolic barrier. A prefactor is one saddle's rate divided by exp(−barrier/kT), so it includes the zero-point energy, which the barrier leaves out. Every method's rate has r²SCAN's prefactor, in which any other mode within 15 cm⁻¹ of zero counts as 15. The modes are the whole cell's, at the lower cutoff. Structures and charges are r²SCAN's. A way that was still unjoined after a few rounds of NEBs was dropped, unless those put it under every joined hop, in which case more were run. In, Ga and Zn count as bonded to O, F or N within 2.65, 2.35 and 2.5 Å, and to Cl within 0.35 more. Two anions are bonded within 2.1 Å, or 2.3 with Cl. A metal's count of O leaves out an added O₂. Its bond to O is broken or made if it passes that length by 0.15 Å on both sides.", "film's_making": "The film is modelled by 7 cubic, periodic and stoichiometric cells of 162 atoms, with no surface and no hydrogen of their own. A learned potential cooled each from a melt, at 10 K/ps from 1,900 to 700 K, at no pressure. 5 more of this film's cells were dropped for beginning to crystallise. r²SCAN relaxed the cells to zero pressure, though a cube keeps a shear stress of about 1 GPa, and aged them: it put a vacancy (neutral, and +2) or a proton at each O, or a hydride beside each metal atom, relaxed, undid that and relaxed again, and kept any form that was over 0.04 eV lower with no O–O or metal–metal bond. A wider search can still find lower ones. A sputtered or ALD film isn't made so, and its structure may differ.", "known_errors": "At 14 sites of seven such defects in two compositions, r²SCAN's search was repeated with about twice the starts and paths. Two, of F and Cl in an O's place, found lower starts and hadn't ended. Of the others' 14 lowest barriers, eight stayed within 0.05 eV, and six fell, by 3 to 23%, so a lower hop is often missed. Converged again in cells four times as large, in r²SCAN at the lower cutoff, 13 barriers moved by 0.06 eV (root mean square; 4% of their mean), and one of them by about 20%. Another, which moves 26 atoms, didn't converge there. At the same structures, 94 r²SCAN barriers, none of them O₂'s, differed in VASP by 0.05 eV (root mean square; 4% of their mean), and the oxide ion's by 9%. Against the RPA at the same structures, 131 barriers of F, Cl, N₂ and the oxide ion differed by 8% in r²SCAN, 4% in HSE06, 5% in DD-PBE0 and 14% in HISS (root mean squares, over their mean of 1.3 eV). These defects' prefactors weren't tested, and nor was the harmonic approximation.", "lab_check": "We know of no measured barrier or rate that is surely this defect's, so these values are unchecked.", "cell": {"atoms": "In36 Zn36 O90", "side_Å": 12.81, "film's_density_g/cm³": 6.32}, "site": "cell 7, site 147, an O that was chosen at random, apart from its cell's others", "charges": [{"charge": "−1", "start": {"it_is": "a fluoride ion", "its_anions": [{"atom": "F", "its_metals_(and_how_many_O_each_has)": "Zn at 2.10 Å (4 O), Zn at 2.11 Å (4 O), In at 2.29 Å (5 O)", "Bader_charge_e": -0.81}]}, "search": "21 relaxations at neighbouring places, 27 NEBs and 25 saddles, some of which may be the same", "hops": [{"hop": "F moves to another place", "its_move_Å": 3.0, "its_metals": {"kept": "Zn", "lost": "InZn", "gained": "In2"}, "saddles_on_the_way": 4, "at_the_highest": "a rearrangement on the way", "film's_change": {"furthest_move": "F by 3.00 Å", "move_over_0.5_Å": "1 F, 7 O and 3 In", "bonds_broken": "4 In–O and 3 Zn–O", "bonds_made": "3 In–O and 1 Zn–O"}, "saddle": {"its_unstable_mode_moves_most": "O", "its_anions": [{"atom": "F", "its_metals_(and_how_many_O_each_has)": "Zn at 1.93 Å (3 O), In at 2.30 Å (6 O), Zn at 2.38 Å (4 O), In at 2.49 Å (5 O)", "Bader_charge_e": -0.8}], "moving_O's_metals": "Zn at 1.88 Å (4 O), In at 2.12 Å (5 O), In at 2.29 Å (6 O)", "atoms_within_3.5_Å_of_the_moving_O_xyz": "O 0.00 0.00 0.00; Zn -0.37 1.85 0.04; In -0.88 -0.82 1.74; In 1.27 -0.49 -1.85; Zn 2.33 0.50 0.96; Zn -2.17 -0.77 -1.16; F -0.92 -0.09 -2.46; O 2.52 -1.05 -0.23; O -1.85 -2.11 0.22; O 0.47 -2.50 1.49; O 1.59 2.28 1.01; O 1.53 1.76 -1.93; Zn -0.19 -3.04 -0.31; O -1.09 2.43 1.78; O -1.24 2.62 -1.52; O 0.85 -2.65 -1.90; O 0.00 0.30 3.40; O -2.80 -0.01 2.09", "imaginary_wavenumber_cm⁻¹": 80}, "end": {"it_is": "a fluoride ion", "its_anions": [{"atom": "F", "its_metals_(and_how_many_O_each_has)": "Zn at 1.94 Å (3 O), In at 2.18 Å (6 O), In at 2.49 Å (5 O)", "Bader_charge_e": -0.8}]}, "end_over_the_start_eV": {"r²SCAN": 0.16, "HSE06": 0.06, "DD-PBE0": 0.06, "HISS": -0.11, "HSE06, relaxed": 0.05}, "barrier_eV": {"r²SCAN": 0.36, "HSE06, relaxed": 0.22}, "barrier's_range_across_methods": {"eV": 0.31, "percent_of_their_mean": 142}, "zero-point_change_eV": 0.07, "other_saddles_that_slow_it": [{"over_r²SCAN's_highest_eV": {"r²SCAN": 0.0, "HSE06": 0.07, "DD-PBE0": 0.07, "HISS": 0.2}, "imaginary_wavenumber_cm⁻¹": 58, "zero-point_change_eV": 0.02, "prefactor_THz": {"100 °C": 4.0, "250 °C": 4.5, "400 °C": 4.8}}, {"over_r²SCAN's_highest_eV": {"r²SCAN": -0.05, "HSE06": -0.06, "DD-PBE0": -0.06, "HISS": -0.05}, "imaginary_wavenumber_cm⁻¹": 58, "zero-point_change_eV": 0.07, "prefactor_THz": {"100 °C": 0.077, "250 °C": 0.1, "400 °C": 0.12}}], "rates": {"100 °C": {"prefactor_THz": 0.31, "log10_of_the_rate_per_second": {"r²SCAN": 6.3, "HSE06": 8.1, "DD-PBE0": 8.1, "HISS": 9.2, "HSE06, relaxed": 8.2}, "range_in_decades": 2.9}, "250 °C": {"prefactor_THz": 0.42, "log10_of_the_rate_per_second": {"r²SCAN": 7.7, "HSE06": 9.0, "DD-PBE0": 9.0, "HISS": 10.1, "HSE06, relaxed": 9.2}, "range_in_decades": 2.4}, "400 °C": {"prefactor_THz": 0.48, "log10_of_the_rate_per_second": {"r²SCAN": 8.5, "HSE06": 9.5, "DD-PBE0": 9.5, "HISS": 10.5, "HSE06, relaxed": 9.6}, "range_in_decades": 2.0}}, "notes": ["Its rates count the other saddles given too, while the barrier and the prefactor beside them are those of r²SCAN's highest alone. A height over it is from single points at both saddles, as the search left them, with spin tested only at a narrow gap. Relaxed HSE06 takes HSE06's."]}, {"hop": "F moves to another place", "its_move_Å": 3.0, "its_metals": {"kept": "Zn", "lost": "InZn", "gained": "In2Zn"}, "saddles_on_the_way": 1, "film's_change": {"furthest_move": "F by 3.00 Å", "move_over_0.5_Å": "1 F, 3 O, 2 Zn and 1 In", "bonds_broken": "1 In–O and 1 Zn–O", "bonds_made": "2 In–O and 1 Zn–O"}, "saddle": {"its_unstable_mode_moves_most": "F", "its_anions": [{"atom": "F", "its_metals_(and_how_many_O_each_has)": "Zn at 1.98 Å (4 O), Zn at 1.99 Å (4 O), In at 2.42 Å (5 O)", "Bader_charge_e": -0.81}], "atoms_within_3.5_Å_of_the_moving_F_xyz": "F 0.00 0.00 0.00; Zn -0.14 -0.07 1.97; Zn 0.91 0.52 -1.69; In -0.90 -2.08 -0.84; O -1.15 -1.80 1.21; O -0.43 -0.78 -2.47; O 0.54 2.34 -1.27; O 2.72 0.03 -0.78; O 1.63 0.75 2.35; O -2.87 -0.89 -0.89; Zn -1.27 2.75 -0.93; O -1.15 1.61 2.63; Zn -2.12 0.28 -2.58; In 2.65 -2.06 -0.76", "imaginary_wavenumber_cm⁻¹": 77}, "end": {"it_is": "a fluoride ion", "its_anions": [{"atom": "F", "its_metals_(and_how_many_O_each_has)": "Zn at 2.05 Å (4 O), In at 2.24 Å (5 O), Zn at 2.25 Å (4 O), In at 2.30 Å (5 O)", "Bader_charge_e": -0.81}]}, "end_over_the_start_eV": {"r²SCAN": 0.24, "HSE06": 0.3, "DD-PBE0": 0.29, "HISS": 0.3, "HSE06, relaxed": 0.29}, "barrier_eV": {"r²SCAN": 0.49, "HSE06": 0.54, "DD-PBE0": 0.54, "HISS": 0.59, "HSE06, relaxed": 0.53}, "barrier's_range_across_methods": {"eV": 0.1, "percent_of_their_mean": 19}, "zero-point_change_eV": -0.01, "rates": {"100 °C": {"prefactor_THz": 11.0, "log10_of_the_rate_per_second": {"r²SCAN": 6.4, "HSE06": 5.8, "DD-PBE0": 5.8, "HISS": 5.0, "HSE06, relaxed": 5.8}, "range_in_decades": 1.4}, "250 °C": {"prefactor_THz": 11.0, "log10_of_the_rate_per_second": {"r²SCAN": 8.3, "HSE06": 7.9, "DD-PBE0": 7.9, "HISS": 7.3, "HSE06, relaxed": 7.9}, "range_in_decades": 1.0}, "400 °C": {"prefactor_THz": 11.0, "log10_of_the_rate_per_second": {"r²SCAN": 9.4, "HSE06": 9.0, "DD-PBE0": 9.0, "HISS": 8.6, "HSE06, relaxed": 9.1}, "range_in_decades": 0.8}}}], "barriers_of_the_other_hops_that_were_found,_in_r²SCAN_at_the_lower_cutoff_eV": [0.86, 1.31, 1.89, 2.81], "notes": ["r²SCAN's search also met a minimum 0.35 eV under the start, with the defect 5.7 Å away and 8 of the atoms moved by over 0.5 Å."]}], "note_on_the_runs": "A run of rough relaxations has up to four, with the time of all and the steps of the longest.", "run_times": ["rough r²SCAN relaxations of a search, in our DFT code, 6 runs (163 atoms): 333 to 1,504 s each on 4 vCPUs (Intel Xeon).", "rough r²SCAN bands, with their saddles and descents, in our DFT code, 27 runs (163 atoms): 174 to 5,992 s each on 4 vCPUs (AMD EPYC, Intel Xeon).", "r²SCAN saddle search and single point, in our DFT code, 2 runs (163 atoms): 258 to 330 s each on 8 vCPUs (Intel Xeon).", "single points in HSE06, DD-PBE0, HISS, with the search for lower states, in our DFT code, 4 runs (163 atoms): 37 to 68 s each on one H100.", "HSE06 saddle search and single point, in our DFT code, 2 runs (163 atoms): 27 to 30 s each on one H100.", "r²SCAN relaxation and single point, in our DFT code, 2 runs (163 atoms): 220 to 279 s each on 8 vCPUs (Intel Xeon).", "HSE06 relaxation and single point, in our DFT code, 2 runs (163 atoms): 25 to 32 s each on one H100.", "the whole cell's rough r²SCAN force constants, by finite differences, in our DFT code, 6 runs (163 atoms): 179 to 193 s each on one H100.", "single points in r²SCAN, HSE06, DD-PBE0, HISS, with the search for lower states, in our DFT code, 4 runs (163 atoms): 39 to 57 s each on one H100."]}